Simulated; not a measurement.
{"formula": "Ba4AgInSe6", "space_group": "P2_1/c", "property": "Bader charges", "method": {"name": "r²SCAN+rVV10, with Bader's analysis of the density", "program": "our DFT code", "known_error": "In our tests on over 100 crystals, our DFT code's and VASP's mean charges of an element differed by 0.01 e in the median, and by about 0.3 e at most, in perchlorates, where our DFT code's match a calculation with all the electrons."}, "notes": ["Sites are numbered by element in the order of the structure's list, and are given only where an element's atoms differ by 0.05 e or more.", "A Bader charge is not an oxidation state: in a salt it's usually smaller, and in an alloy it also counts how the atoms share the space.", "Our own script averages the atoms' charges, and gives any maximum of the density on a bond between two like atoms of a non-metal or metalloid to those atoms.", "The remaining notes are on the crystal's structure and ground state.", "r²SCAN+rVV10 puts Cu's and Ag's filled d levels too high, so such a compound's gap is typically 0.6 to 1.1 eV too narrow, and can close."], "values": {"mean_charges_e": {"Ag": 0.21, "Ba": 1.45, "In": 1.05, "Se": -1.18}, "charges_of_unlike_sites_e": {"Se1": -1.26, "Se2": -1.25, "Se3": -1.08, "Se4": -1.07, "Se5": -1.2, "Se6": -1.2}, "mean_basin_volumes_Å3": {"Ag": 22.4, "Ba": 27.8, "In": 19.5, "Se": 36.3}}, "structure": {"cell": {"a": 9.02, "b": 9.198, "c": 18.445, "beta": 104.12}, "sites": [["Ag", "4e", 0.0604, 0.1302, 0.3645], ["Ba", "4e", 0.0985, 0.7439, 0.4599], ["Ba", "4e", 0.2182, 0.5781, 0.7135], ["Ba", "4e", 0.2553, 0.0753, 0.7863], ["Ba", "4e", 0.3882, 0.241, 0.0386], ["In", "4e", 0.444, 0.6221, 0.1335], ["Se", "4e", 0.014, 0.6925, 0.281], ["Se", "4e", 0.092, 0.1111, 0.9301], ["Se", "4e", 0.1808, 0.0081, 0.598], ["Se", "4e", 0.3328, 0.5132, 0.9027], ["Se", "4e", 0.4122, 0.6224, 0.5729], ["Se", "4e", 0.4865, 0.1855, 0.2254]], "relaxed_in": "r²SCAN+rVV10", "starting_structure": "a guess, made by putting other elements into another crystal's structure, and relaxing or resizing it with learned potentials"}, "ground_state": {"method": "r²SCAN+rVV10", "program": "our DFT code", "energy_above_hull_meV_per_atom": 0, "magnetic_order": "none"}, "run_times": {"this_property": ["Our DFT code, r²SCAN+rVV10 single point with Bader charges (48 atoms, 32 k-points): 1.9 min on 16 vCPUs (Intel Xeon)."]}}